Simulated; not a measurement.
{"formula": "RaHCl3", "space_group": "P2_1/c", "property": "Bader charges", "method": {"name": "r²SCAN+rVV10, with Bader's analysis of the density", "program": "our DFT code", "known_error": "In our tests on over 100 crystals, our DFT code's and VASP's mean charges of an element differed by 0.01 e in the median, and by about 0.3 e at most, in perchlorates, where our DFT code's match a calculation with all the electrons."}, "notes": ["Sites are numbered by element in the order of the structure's list, and are given only where an element's atoms differ by 0.05 e or more.", "A Bader charge is not an oxidation state: in a salt it's usually smaller, and in an alloy it also counts how the atoms share the space.", "Our own script averages the atoms' charges, and gives any maximum of the density on a bond between two like atoms of a non-metal or metalloid to those atoms.", "The values leave out spin–orbit coupling.", "The remaining notes are on the crystal's structure and ground state.", "Nearly all the compounds of Ra from which the hull is built are copies of like elements' compounds, so a missing competing phase is likelier than usual.", "The gap of a halide in r²SCAN+rVV10 is typically 25 to 35% too narrow, by our tests."], "values": {"mean_charges_e": {"Ra": 1.66, "H": 0.41, "Cl": -0.69}, "charges_of_unlike_sites_e": {"Cl1": -0.81, "Cl2": -0.74, "Cl3": -0.52}, "mean_basin_volumes_Å3": {"Ra": 30.2, "H": 3.0, "Cl": 33.8}}, "structure": {"cell": {"a": 6.84, "b": 8.602, "c": 11.217, "beta": 124.33}, "sites": [["Ra", "4e", 0.1674, 0.1234, 0.2396], ["H", "4e", 0.2697, 0.5646, 0.1084], ["Cl", "4e", 0.1143, 0.1673, 0.9453], ["Cl", "4e", 0.2893, 0.6564, 0.9671], ["Cl", "4e", 0.3236, 0.5058, 0.2388]], "relaxed_in": "r²SCAN+rVV10", "starting_structure": "a guess, made by putting other elements into another crystal's structure, with its cell estimated from like compounds, by learned potentials and a fit to DFT's volumes"}, "ground_state": {"method": "r²SCAN+rVV10", "program": "our DFT code", "energy_above_hull_meV_per_atom": 43, "magnetic_order": "none"}, "notes_on_the_results": {"notes": ["The remaining notes are on the crystal's structure and ground state.", "Started from a learned potential's guess instead, DFT relaxes the crystal into another form, with space group Cmce and 26.62 Å³ per atom, which is 15 meV per atom lower, and which the energy above the hull doesn't count."]}, "run_times": {"this_property": ["Our DFT code, r²SCAN+rVV10 single point with Bader charges (20 atoms, 72 k-points): 23 s on 16 vCPUs (Intel Xeon)."]}}